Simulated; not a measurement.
{"series": "On NiCl₂(10-14) with one added NiCl₂ unit, one Ni atom takes one THF after another", "what_changes": "their number", "about": "These values are gathered from the members' own records, and the series may have further members that aren't given here. A pair of members is compared in the methods that have both. The methods disagree on it if two put it in opposite orders, each by more than any stated margin, and it's otherwise too close to tell if one is within that margin. Signs are counted likewise. A percentage is null where the mean size is within the margin. Agreement between methods doesn't show that they're right.", "quantities": [{"quantity": "the energy to take up the last ligand, in eV", "methods_and_checks": ["A model of a step in thermal atomic layer etching. Materials and reagents are varied systematically, so this pair needn't be a known or workable etch. Each value is the energy of its equation's right side less the left, so a large positive one is a very unfavourable step. What isn't in square brackets is a gas. Each gas is the one written molecule, though some would condense or form dimers, as those of Al and Ga do strongly. Plane-wave PAW DFT, with no zero-point terms. Learned potentials proposed the structures, r²SCAN+rVV10 converged them, and any other method is a single point on those. RPBE has no dispersion term, so can put a state that dispersion binds, as it does a large adsorbed molecule, far too high. This sort of step hasn't been checked against measurements on surfaces. With two or more ligands on the atom, one search alone can miss a far lower form. "], "members": [{"member": "1", "note": "[surface] + THF → [Ni with 1 THF]. It starts from a rebuilt surface, 0.07 eV below the prepared one in r²SCAN+rVV10, in which the Ni atom has moved 2.9 Å and has 4 Cl as neighbours. With 1 THF, the Ni atom has moved 6.6 Å from its place in the rebuilt surface. THF is tetrahydrofuran. RPBE and rev-vdW-DF2 are less sure here.", "r²SCAN+rVV10": -1.61, "HSE06-D3(BJ)": -1.59, "rev-vdW-DF2": -1.44, "ωB97M-V": -1.7}, {"member": "2", "note": "[Ni with 1 THF] + THF → [Ni with 2 THF]. It starts from a rebuilt surface, 0.07 eV below the prepared one in r²SCAN+rVV10, in which the Ni atom has moved 2.9 Å and has 4 Cl as neighbours. With 1 THF, the Ni atom has moved 6.6 Å from its place in the rebuilt surface. With 2 THF, a form with a ligand on a neighbouring atom may lie lower. With 2 THF, the Ni atom has moved 5.6 Å from its place in the rebuilt surface. THF is tetrahydrofuran. HSE06-D3(BJ) and rev-vdW-DF2 are less sure here.", "r²SCAN+rVV10": -1.05, "HSE06-D3(BJ)": -0.94, "rev-vdW-DF2": -0.86, "RPBE": -0.03, "ωB97M-V": -1.14}]}, {"quantity": "the energy for the atom to leave with its ligands, in eV", "methods_and_checks": ["A model of a step in thermal atomic layer etching. Materials and reagents are varied systematically, so this pair needn't be a known or workable etch. Each value is the energy of its equation's right side less the left, so a large positive one is a very unfavourable step. What isn't in square brackets is a gas. Each gas is the one written molecule, though some would condense or form dimers, as those of Al and Ga do strongly. Plane-wave PAW DFT, with no zero-point terms. Learned potentials proposed the structures, r²SCAN+rVV10 converged them, and any other method is a single point on those. RPBE has no dispersion term, so can put a state that dispersion binds, as it does a large adsorbed molecule, far too high. This sort of step hasn't been checked against measurements on surfaces. With two or more ligands on the atom, one search alone can miss a far lower form. "], "members": [{"member": "1", "note": "[Ni with 1 THF] → [vacancy] + NiCl₂(THF). It starts from a rebuilt surface, 0.07 eV below the prepared one in r²SCAN+rVV10, in which the Ni atom has moved 2.9 Å and has 4 Cl as neighbours. With 1 THF, the Ni atom has moved 6.6 Å from its place in the rebuilt surface. rev-vdW-DF2 is less sure here.", "r²SCAN+rVV10": 2.09, "HSE06-D3(BJ)": 2.01, "rev-vdW-DF2": 1.75, "RPBE": 0.27, "ωB97M-V": 2.1}, {"member": "2", "note": "[Ni with 2 THF] → [vacancy] + NiCl₂(THF)₂. It starts from a rebuilt surface, 0.07 eV below the prepared one in r²SCAN+rVV10, in which the Ni atom has moved 2.9 Å and has 4 Cl as neighbours. With 2 THF, a form with a ligand on a neighbouring atom may lie lower. With 2 THF, the Ni atom has moved 5.6 Å from its place in the rebuilt surface. HSE06-D3(BJ) and rev-vdW-DF2 are less sure here.", "r²SCAN+rVV10": 2.19, "HSE06-D3(BJ)": 2.1, "rev-vdW-DF2": 1.96, "ωB97M-V": 2.26}]}, {"quantity": "the energy of the whole removal from this site, in eV", "methods_and_checks": ["A model of a step in thermal atomic layer etching. Materials and reagents are varied systematically, so this pair needn't be a known or workable etch. Each value is the energy of its equation's right side less the left, so a large positive one is a very unfavourable step. What isn't in square brackets is a gas. Each gas is the one written molecule, though some would condense or form dimers, as those of Al and Ga do strongly. Plane-wave PAW DFT, with no zero-point terms. Learned potentials proposed the structures, r²SCAN+rVV10 converged them, and any other method is a single point on those. RPBE has no dispersion term, so can put a state that dispersion binds, as it does a large adsorbed molecule, far too high. This sort of step hasn't been checked against measurements on surfaces. With two or more ligands on the atom, one search alone can miss a far lower form. "], "members": [{"member": "1", "note": "[surface] + THF → [vacancy] + NiCl₂(THF). It starts from a rebuilt surface, 0.07 eV below the prepared one in r²SCAN+rVV10, in which the Ni atom has moved 2.9 Å and has 4 Cl as neighbours. RPBE and rev-vdW-DF2 are less sure here.", "r²SCAN+rVV10": 0.47, "HSE06-D3(BJ)": 0.43, "rev-vdW-DF2": 0.31, "ωB97M-V": 0.4}, {"member": "2", "note": "[surface] + 2 THF → [vacancy] + NiCl₂(THF)₂. It starts from a rebuilt surface, 0.07 eV below the prepared one in r²SCAN+rVV10, in which the Ni atom has moved 2.9 Å and has 4 Cl as neighbours. RPBE and rev-vdW-DF2 are less sure here.", "r²SCAN+rVV10": -0.48, "HSE06-D3(BJ)": -0.43, "rev-vdW-DF2": -0.34, "ωB97M-V": -0.57}]}, {"quantity": "the energy of the whole removal from the bulk crystal, in eV", "methods_and_checks": ["A model of a step in thermal atomic layer etching. Materials and reagents are varied systematically, so this pair needn't be a known or workable etch. Each value is the energy of its equation's right side less the left, so a large positive one is a very unfavourable step. What isn't in square brackets is a gas. Each gas is the one written molecule, though some would condense or form dimers, as those of Al and Ga do strongly. Plane-wave PAW DFT, with no zero-point terms. Learned potentials proposed the structures, r²SCAN+rVV10 converged them, and any other method is a single point on those. RPBE has no dispersion term, so can put a state that dispersion binds, as it does a large adsorbed molecule, far too high. This sort of step hasn't been checked against measurements on surfaces. With two or more ligands on the atom, one search alone can miss a far lower form. "], "members": [{"member": "1", "note": "[Ni's share of the crystal] + THF → NiCl₂(THF).", "r²SCAN+rVV10": 1.55, "HSE06-D3(BJ)": 1.55, "rev-vdW-DF2": 1.31, "RPBE": 0.49, "ωB97M-V": 1.52}, {"member": "2", "note": "[Ni's share of the crystal] + 2 THF → NiCl₂(THF)₂.", "r²SCAN+rVV10": 0.59, "HSE06-D3(BJ)": 0.69, "rev-vdW-DF2": 0.66, "RPBE": 0.37, "ωB97M-V": 0.56}], "agreement": {"margin": 0.03, "all methods but RPBE": {"on_each_member's_sign": {"agree": 2, "disagree": 0}, "on_each_pair's_order": {"agree": 1, "disagree": 0}}, "all methods": {"on_each_member's_sign": {"agree": 2, "disagree": 0}, "on_each_pair's_order": {"agree": 1, "disagree": 0}}, "HSE06-D3(BJ) against r²SCAN+rVV10": {"on_each_member's_sign": {"agree": 2, "disagree": 0}, "on_each_pair's_order": {"agree": 1, "disagree": 0}, "mean_difference": 0.05, "mean_absolute_difference_as_percent_of_the_mean_size": 4.7, "mean_absolute_difference_in_changes_between_members_as_percent_of_their_mean_size": 10.4}, "rev-vdW-DF2 against r²SCAN+rVV10": {"on_each_member's_sign": {"agree": 2, "disagree": 0}, "on_each_pair's_order": {"agree": 1, "disagree": 0}, "mean_difference": -0.085, "mean_absolute_difference_as_percent_of_the_mean_size": 14.5, "mean_absolute_difference_in_changes_between_members_as_percent_of_their_mean_size": 32.3}, "ωB97M-V against r²SCAN+rVV10": {"on_each_member's_sign": {"agree": 2, "disagree": 0}, "on_each_pair's_order": {"agree": 1, "disagree": 0}, "mean_difference": -0.03, "mean_absolute_difference_as_percent_of_the_mean_size": 2.8, "mean_absolute_difference_in_changes_between_members_as_percent_of_their_mean_size": 0.0}, "RPBE against r²SCAN+rVV10": {"on_each_member's_sign": {"agree": 2, "disagree": 0}, "on_each_pair's_order": {"agree": 1, "disagree": 0}, "mean_difference": -0.64, "mean_absolute_difference_as_percent_of_the_mean_size": 59.8, "mean_absolute_difference_in_changes_between_members_as_percent_of_their_mean_size": 87.5}}}]}